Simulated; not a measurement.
{"material": "P-3m1 ZrS₂(0001) on F-43m CdTe(110)", "family": "junctions of semiconductors and insulators", "design": {"substrate": "CdTe", "film": "ZrS2", "fit": 1}, "method": "One abrupt interface between two stoichiometric slabs in vacuum, at 0 K, with the film strained to the substrate. Indices are on the axes of each space group's standard setting. Each crystal was relaxed beforehand in r²SCAN+rVV10 in VASP. The learned potential PET-MAD ranked its faces and endings, and with D3 chose the arrangement, and but for magnetic metals and some other magnets set the film's thinning and inner displacements and each slab's far face, which DFT holds as they are. r²SCAN+rVV10 in our DFT code (PAW, 480 eV, dipole correction) relaxed up to 6 Å on each side of the interface, and the same atoms of each slab alone, for up to three pairs of endings. The values are those of the pair with the highest work of separation less the cost of its two cuts, which is the potential's less what the bare slabs gain in DFT. Band edges are those of the unstrained bulk crystals in HSE06, plus any spin–orbit shift from r²SCAN in VASP, lined up by the atoms' potentials in each slab's middle, and followed to the interface along any field there.", "check_against_measurements": {"summary": "The valence offsets were compared with published measurements on 103 pairs, whatever face was measured, and the conduction offsets on 40, many of them derived from measured gaps. They were 0.91 and 0.93 eV off (root mean square). Half of the valence offsets were within 0.38 eV, but 19 missed by over 1 eV, and the worst by 3.9 eV. Sorted afterwards, those with a face that is said to be made neutral by a partly filled plane, or with a warning of a field, did no better than predicting no change, and those with a gap of over 6 eV were about 1.2 eV off. The work and the dipole are unchecked. About a fifth of the library was added after this comparison: most of its magnets, ordered alloys and semimetals, every crystal of over 24 atoms, and those with Pr, Nd or a noble gas.", "properties": {"valence offset": {"bar": "missed, with a mean error in a change of 0.92 eV, against a bar of 0.35 and 1.76 for predicting no change", "least_change_taken_as_resolved": "0.95 eV"}, "conduction offset": {"bar": "missed, with a mean error in a change of 0.70 eV, against a bar of 0.35 and 1.42 for predicting no change", "least_change_taken_as_resolved": "0.95 eV"}}}, "known_limit": "Our DFT code often warns that a k-mesh, which is shifted off Γ, lacks the crystal's symmetry. For 107 bulk crystals with that warning, the HSE06 gaps were within 0.1 eV of VASP's. Its effect on the slabs is untested.", "warnings": ["Nothing tests how far the two crystals would react in time, or whether this interface could be grown. Other faces, endings or oxygen contents can give very different values."], "substrate": {"formula": "CdTe", "space_group": "F-43m", "lattice_lengths_A": [6.527, 6.527, 6.527], "face": "(110)", "cells_in_the_ending": 1, "outer_planes_before_relaxing": "CdTe, CdTe at 2.3 Å", "on_the_relaxed_bare_face": "each element's outermost atom lies at a depth of 0.0 Å for Te and 0.8 Å for Cd", "hse06_gap_eV": 1.29, "r2scan_rvv10_gap_without_spin_orbit_coupling_eV": 1.17, "spin_orbit_coupling_included": true, "bare_ionisation_energy_eV": 5.45, "bare_electron_affinity_eV": 4.16}, "film": {"formula": "ZrS2", "space_group": "P-3m1", "lattice_lengths_A": [3.678, 3.678, 5.856], "face": "(0001)", "cells_in_the_ending": 1, "outer_planes_before_relaxing": "S, Zr at 1.4 Å, S at 2.9 Å", "on_the_relaxed_bare_face": "each element's outermost atom lies at a depth of 0.0 Å for S and 1.4 Å for Zr", "note": "The lattice lengths are the unstrained crystal's, and the bare levels the strained film's.", "hse06_gap_eV": 1.67, "r2scan_rvv10_gap_without_spin_orbit_coupling_eV": 1.17, "spin_orbit_coupling_included": true, "bare_ionisation_energy_eV": 6.91, "bare_electron_affinity_eV": 5.24}, "fit": "10 cells of ZrS₂(0001) on 4 of CdTe(110), with [1-100] along [001], in 120.5 Å² and 200 atoms; the film is strained by +2.5% and +0.4% in the plane and −0.7% along its normal", "values": {"valence_offset_eV": -1.33, "conduction_offset_eV": -0.95, "work_of_separation_J_per_m2": 0.19, "shortest_distance_across_A": 3.54, "interface_dipole_eV": 0.13, "alignment": "staggered (type II), with the lower conduction edge in ZrS₂ and the higher valence edge in CdTe"}, "standard_errors": {}, "definitions": {"valence_offset_eV": "The film's valence edge less the substrate's.", "conduction_offset_eV": "The film's conduction edge less the substrate's.", "work_of_separation_J_per_m2": "The energy to part the interface into two relaxed slabs, with the film still strained.", "shortest_distance_across_A": "The shortest distance between an atom of the substrate and one of the film.", "interface_dipole_eV": "How far joining raises the film's levels against the substrate's, from where a common vacuum level puts them."}, "search": ["the learned potential PET-MAD, with D3's dispersion, relaxed 32 placings, and has a work of separation of 0.24 J/m² for this one", "CdTe ends, before relaxing and in one cell of its face, in CdTe, CdTe at 2.3 Å", "ZrS₂ ends, before relaxing and in one cell of its face, in S, Zr at 1.4 Å, S at 2.9 Å"], "other_endings": [], "bonding": "shortest distance across 3.54 Å (S–Te, the film's atom first); contacts within 1.17 times their covalent radii and 0.7 Å of both atoms' shortest: none", "structure": {"cell_A": [[0.0, 6.527, 0.0], [-18.461, 0.0, 0.0], [0.0, 0.0, 57.6]], "symbols": "Cd Te Cd Te Cd Te Cd Te Cd Te Cd Te Cd Te Cd Te Cd Te Cd Te Cd Te Cd Te Cd Te Cd Te Cd Te Cd Te Cd Te Cd Te Cd Te Cd Te Cd Te Cd Te Cd Te Cd Te Cd Te Cd Te Cd Te Cd Te Cd Te Cd Te Cd Te Cd Te Cd Te Cd Te Cd Te Cd Te Cd Te Cd Te Cd Te Cd Te S Zr S S Zr S S Zr S S Zr S S Zr S S Zr S S Zr S S Zr S S Zr S S Zr S S Zr S S Zr S S Zr S S Zr S S Zr S S Zr S S Zr S S Zr S S Zr S S Zr S S Zr S S Zr S S Zr S S Zr S S Zr S S Zr S S Zr S S Zr S S Zr S S Zr S S Zr S S Zr S S Zr S S Zr S S Zr S S Zr S S Zr S S Zr S S Zr S S Zr S", "substrate_atoms": 80, "positions_from_the_learned_potential_A": [[-11.54, 3.73, 7.41], [-13.85, 5.04, 6.6], [-13.85, 6.46, 9.03], [-11.54, 1.58, 9.15], [-11.54, 3.26, 11.42], [-13.85, 4.9, 11.42], [-13.85, 6.53, 13.72], [-11.54, 1.63, 13.72], [-11.54, 3.26, 16.03], [-13.85, 4.9, 16.03], [-13.85, 0.0, 18.34], [-11.54, 1.63, 18.34], [-11.54, 3.26, 20.65], [-13.85, 4.9, 20.65], [-13.85, 0.0, 22.95], [-11.54, 1.63, 22.95], [-11.54, 3.21, 25.34], [-13.85, 4.86, 25.22], [-13.85, 0.44, 27.04], [-11.54, 1.79, 27.72], [-6.93, 3.73, 7.41], [-9.23, 5.04, 6.6], [-9.23, 6.46, 9.03], [-6.93, 1.58, 9.15], [-6.92, 3.26, 11.42], [-9.23, 4.9, 11.42], [-9.23, 6.53, 13.72], [-6.92, 1.63, 13.72], [-6.92, 3.26, 16.03], [-9.23, 4.9, 16.03], [-9.23, 0.0, 18.34], [-6.92, 1.63, 18.34], [-6.92, 3.26, 20.65], [-9.23, 4.9, 20.65], [-9.23, 0.0, 22.95], [-6.92, 1.63, 22.95], [-6.9, 3.21, 25.34], [-9.22, 4.85, 25.22], [-9.24, 0.43, 27.04], [-6.94, 1.78, 27.72], [-2.31, 3.73, 7.41], [-4.62, 5.04, 6.6], [-4.62, 6.46, 9.03], [-2.31, 1.58, 9.15], [-2.31, 3.26, 11.42], [-4.62, 4.9, 11.42], [-4.62, 6.53, 13.72], [-2.31, 1.63, 13.72], [-2.31, 3.26, 16.03], [-4.62, 4.9, 16.03], [-4.62, 0.0, 18.34], [-2.31, 1.63, 18.34], [-2.31, 3.26, 20.65], [-4.62, 4.9, 20.65], [-4.62, 0.0, 22.95], [-2.31, 1.63, 22.95], [-2.31, 3.2, 25.35], [-4.61, 4.87, 25.23], [-4.63, 0.42, 27.09], [-2.31, 1.77, 27.72], [-16.16, 3.73, 7.41], [-0.0, 5.04, 6.6], [-0.0, 6.46, 9.03], [-16.16, 1.58, 9.15], [-16.15, 3.26, 11.42], [0.0, 4.9, 11.42], [-18.46, 6.53, 13.72], [-16.15, 1.63, 13.72], [-16.15, 3.26, 16.03], [-18.46, 4.9, 16.03], [0.0, 0.0, 18.34], [-16.15, 1.63, 18.34], [-16.15, 3.26, 20.65], [0.0, 4.9, 20.65], [0.0, 0.0, 22.95], [-16.15, 1.63, 22.95], [-16.17, 3.21, 25.34], [-0.01, 4.86, 25.23], [-18.46, 0.41, 27.09], [-16.15, 1.79, 27.72], [-15.27, 4.56, 51.0], [-13.43, 5.67, 49.58], [-13.43, 3.49, 48.16], [-15.27, 4.58, 45.24], [-13.42, 5.68, 43.82], [-13.42, 3.51, 42.4], [-15.27, 4.58, 39.42], [-13.42, 5.68, 38.01], [-13.42, 3.51, 36.59], [-15.28, 4.58, 33.66], [-13.42, 5.67, 32.28], [-13.42, 3.52, 30.83], [-0.5, 4.56, 51.0], [-17.12, 5.67, 49.58], [-17.12, 3.49, 48.16], [-0.5, 4.58, 45.24], [-17.12, 5.68, 43.82], [-17.12, 3.51, 42.4], [-0.5, 4.58, 39.42], [-17.12, 5.68, 38.01], [-17.12, 3.51, 36.59], [-0.51, 4.6, 33.63], [-17.11, 5.69, 32.24], [-17.11, 3.53, 30.82], [-17.12, 1.3, 51.0], [-15.28, 2.41, 49.58], [-15.27, 0.23, 48.16], [-17.12, 1.32, 45.24], [-15.27, 2.41, 43.82], [-15.27, 0.25, 42.4], [-17.12, 1.32, 39.42], [-15.27, 2.41, 38.01], [-15.27, 0.25, 36.59], [-17.12, 1.33, 33.64], [-15.27, 2.42, 32.25], [-15.25, 0.25, 30.84], [-4.19, 4.56, 51.0], [-2.35, 5.67, 49.58], [-2.35, 3.49, 48.16], [-4.19, 4.58, 45.24], [-2.35, 5.68, 43.82], [-2.35, 3.51, 42.4], [-4.19, 4.58, 39.42], [-2.35, 5.68, 38.01], [-2.35, 3.51, 36.59], [-4.18, 4.61, 33.63], [-2.35, 5.7, 32.21], [-2.35, 3.53, 30.82], [-2.35, 1.3, 51.0], [-0.51, 2.41, 49.58], [-0.5, 0.23, 48.16], [-2.35, 1.32, 45.24], [-0.5, 2.41, 43.82], [-0.5, 0.25, 42.4], [-2.35, 1.32, 39.42], [-0.5, 2.41, 38.01], [-0.5, 0.25, 36.59], [-2.35, 1.33, 33.62], [-0.5, 2.44, 32.23], [-0.48, 0.26, 30.78], [-7.89, 4.56, 51.0], [-6.05, 5.67, 49.58], [-6.04, 3.49, 48.16], [-7.89, 4.58, 45.24], [-6.04, 5.68, 43.82], [-6.04, 3.51, 42.4], [-7.89, 4.58, 39.42], [-6.04, 5.68, 38.01], [-6.04, 3.51, 36.59], [-7.87, 4.59, 33.66], [-6.04, 5.69, 32.24], [-6.04, 3.53, 30.82], [-6.04, 1.3, 51.0], [-4.2, 2.41, 49.58], [-4.2, 0.23, 48.16], [-6.04, 1.32, 45.24], [-4.19, 2.41, 43.82], [-4.19, 0.25, 42.4], [-6.04, 1.32, 39.42], [-4.19, 2.41, 38.01], [-4.19, 0.25, 36.59], [-6.03, 1.33, 33.64], [-4.2, 2.44, 32.23], [-4.21, 0.26, 30.78], [-11.58, 4.56, 51.0], [-9.74, 5.67, 49.58], [-9.74, 3.49, 48.16], [-11.58, 4.58, 45.24], [-9.73, 5.68, 43.82], [-9.73, 3.51, 42.4], [-11.58, 4.58, 39.42], [-9.73, 5.68, 38.01], [-9.73, 3.51, 36.59], [-11.57, 4.58, 33.68], [-9.73, 5.67, 32.28], [-9.74, 3.52, 30.83], [-9.73, 1.3, 51.0], [-7.89, 2.41, 49.58], [-7.89, 0.23, 48.16], [-9.73, 1.32, 45.24], [-7.89, 2.41, 43.82], [-7.89, 0.25, 42.4], [-9.73, 1.32, 39.42], [-7.89, 2.41, 38.01], [-7.89, 0.25, 36.59], [-9.73, 1.33, 33.67], [-7.89, 2.42, 32.25], [-7.91, 0.25, 30.83], [-13.42, 1.3, 51.0], [-11.58, 2.41, 49.58], [-11.58, 0.23, 48.16], [-13.42, 1.32, 45.24], [-11.58, 2.41, 43.82], [-11.58, 0.25, 42.4], [-13.42, 1.32, 39.42], [-11.58, 2.41, 38.01], [-11.58, 0.25, 36.59], [-13.43, 1.33, 33.67], [-11.58, 2.42, 32.27], [-11.58, 0.24, 30.86]], "relaxed_positions_A": [[-11.54, 3.73, 7.41], [-13.85, 5.04, 6.6], [-13.85, 6.46, 9.03], [-11.54, 1.58, 9.15], [-11.54, 3.26, 11.42], [-13.85, 4.9, 11.42], [-13.85, 6.53, 13.72], [-11.54, 1.63, 13.72], [-11.54, 3.26, 16.03], [-13.85, 4.9, 16.03], [-13.85, 0.0, 18.34], [-11.54, 1.63, 18.34], [-11.54, 3.26, 20.65], [-13.85, 4.9, 20.65], [-13.85, 0.0, 22.95], [-11.54, 1.63, 22.95], [-11.54, 3.22, 25.31], [-13.85, 4.85, 25.23], [-13.84, 0.45, 27.01], [-11.54, 1.81, 27.72], [-6.93, 3.73, 7.41], [-9.23, 5.04, 6.6], [-9.23, 6.46, 9.03], [-6.93, 1.58, 9.15], [-6.92, 3.26, 11.42], [-9.23, 4.9, 11.42], [-9.23, 6.53, 13.72], [-6.92, 1.63, 13.72], [-6.92, 3.26, 16.03], [-9.23, 4.9, 16.03], [-9.23, 0.0, 18.34], [-6.92, 1.63, 18.34], [-6.92, 3.26, 20.65], [-9.23, 4.9, 20.65], [-9.23, 0.0, 22.95], [-6.92, 1.63, 22.95], [-6.91, 3.21, 25.31], [-9.23, 4.85, 25.23], [-9.25, 0.44, 27.01], [-6.93, 1.79, 27.72], [-2.31, 3.73, 7.41], [-4.62, 5.04, 6.6], [-4.62, 6.46, 9.03], [-2.31, 1.58, 9.15], [-2.31, 3.26, 11.42], [-4.62, 4.9, 11.42], [-4.62, 6.53, 13.72], [-2.31, 1.63, 13.72], [-2.31, 3.26, 16.03], [-4.62, 4.9, 16.03], [-4.62, 0.0, 18.34], [-2.31, 1.63, 18.34], [-2.31, 3.26, 20.65], [-4.62, 4.9, 20.65], [-4.62, 0.0, 22.95], [-2.31, 1.63, 22.95], [-2.31, 3.2, 25.32], [-4.61, 4.86, 25.23], [-4.63, 0.42, 27.05], [-2.31, 1.76, 27.71], [-16.16, 3.73, 7.41], [-0.0, 5.04, 6.6], [-0.0, 6.46, 9.03], [-16.16, 1.58, 9.15], [-16.15, 3.26, 11.42], [0.0, 4.9, 11.42], [-18.46, 6.53, 13.72], [-16.15, 1.63, 13.72], [-16.15, 3.26, 16.03], [-18.46, 4.9, 16.03], [0.0, 0.0, 18.34], [-16.15, 1.63, 18.34], [-16.15, 3.26, 20.65], [0.0, 4.9, 20.65], [0.0, 0.0, 22.95], [-16.15, 1.63, 22.95], [-16.17, 3.21, 25.31], [-0.01, 4.85, 25.23], [-18.45, 0.42, 27.04], [-16.15, 1.79, 27.72], [-15.27, 4.54, 51.07], [-13.43, 5.65, 49.65], [-13.43, 3.47, 48.23], [-15.27, 4.56, 45.31], [-13.42, 5.66, 43.89], [-13.42, 3.49, 42.47], [-15.27, 4.56, 39.49], [-13.42, 5.66, 38.08], [-13.42, 3.49, 36.66], [-15.28, 4.58, 33.69], [-13.42, 5.67, 32.29], [-13.42, 3.52, 30.85], [-0.5, 4.54, 51.07], [-17.12, 5.65, 49.65], [-17.12, 3.47, 48.23], [-0.5, 4.56, 45.31], [-17.12, 5.66, 43.89], [-17.12, 3.49, 42.47], [-0.5, 4.56, 39.49], [-17.12, 5.66, 38.08], [-17.12, 3.49, 36.66], [-0.51, 4.61, 33.67], [-17.11, 5.69, 32.25], [-17.11, 3.53, 30.84], [-17.12, 1.28, 51.07], [-15.28, 2.38, 49.65], [-15.27, 0.21, 48.23], [-17.12, 1.3, 45.31], [-15.27, 2.39, 43.89], [-15.27, 0.23, 42.47], [-17.12, 1.3, 39.49], [-15.27, 2.39, 38.08], [-15.27, 0.23, 36.66], [-17.12, 1.33, 33.67], [-15.27, 2.42, 32.27], [-15.25, 0.24, 30.86], [-4.19, 4.54, 51.07], [-2.35, 5.65, 49.65], [-2.35, 3.47, 48.23], [-4.19, 4.56, 45.31], [-2.35, 5.66, 43.89], [-2.35, 3.49, 42.47], [-4.19, 4.56, 39.49], [-2.35, 5.66, 38.08], [-2.35, 3.49, 36.66], [-4.19, 4.61, 33.67], [-2.35, 5.7, 32.23], [-2.35, 3.53, 30.84], [-2.35, 1.28, 51.07], [-0.51, 2.38, 49.65], [-0.5, 0.21, 48.23], [-2.35, 1.3, 45.31], [-0.5, 2.39, 43.89], [-0.5, 0.23, 42.47], [-2.35, 1.3, 39.49], [-0.5, 2.39, 38.08], [-0.5, 0.23, 36.66], [-2.35, 1.33, 33.66], [-0.5, 2.44, 32.26], [-0.49, 0.27, 30.82], [-7.88, 4.54, 51.07], [-6.04, 5.65, 49.65], [-6.04, 3.47, 48.23], [-7.89, 4.56, 45.31], [-6.04, 5.66, 43.89], [-6.04, 3.49, 42.47], [-7.89, 4.56, 39.49], [-6.04, 5.66, 38.08], [-6.04, 3.49, 36.66], [-7.87, 4.58, 33.69], [-6.04, 5.69, 32.25], [-6.04, 3.53, 30.84], [-6.04, 1.28, 51.07], [-4.2, 2.38, 49.65], [-4.2, 0.21, 48.23], [-6.04, 1.3, 45.31], [-4.19, 2.39, 43.89], [-4.19, 0.23, 42.47], [-6.04, 1.3, 39.49], [-4.19, 2.39, 38.08], [-4.19, 0.23, 36.66], [-6.03, 1.33, 33.67], [-4.19, 2.44, 32.26], [-4.2, 0.27, 30.81], [-11.58, 4.54, 51.07], [-9.74, 5.65, 49.65], [-9.74, 3.47, 48.23], [-11.58, 4.56, 45.31], [-9.73, 5.66, 43.89], [-9.73, 3.49, 42.47], [-11.58, 4.56, 39.49], [-9.73, 5.66, 38.08], [-9.73, 3.49, 36.66], [-11.58, 4.57, 33.7], [-9.73, 5.67, 32.29], [-9.73, 3.52, 30.85], [-9.73, 1.28, 51.07], [-7.89, 2.38, 49.65], [-7.89, 0.21, 48.23], [-9.73, 1.3, 45.31], [-7.89, 2.39, 43.89], [-7.89, 0.23, 42.47], [-9.73, 1.3, 39.49], [-7.89, 2.39, 38.08], [-7.89, 0.23, 36.66], [-9.73, 1.33, 33.69], [-7.89, 2.43, 32.27], [-7.9, 0.25, 30.86], [-13.42, 1.28, 51.07], [-11.58, 2.38, 49.65], [-11.58, 0.21, 48.23], [-13.42, 1.3, 45.31], [-11.58, 2.39, 43.89], [-11.58, 0.23, 42.47], [-13.42, 1.3, 39.49], [-11.58, 2.39, 38.08], [-11.58, 0.23, 36.66], [-13.43, 1.33, 33.69], [-11.58, 2.42, 32.28], [-11.58, 0.23, 30.88]], "largest_force_eV_per_A": 0.024}, "run_times": ["structure search with the learned potential PET-MAD and D3 (200 atoms): 156 s on 16 vCPUs (AMD EPYC).", "r²SCAN+rVV10 potentials and edges of a bulk crystal in our DFT code, 2 runs (2 to 3 atoms): 4 to 11 s each on 16 vCPUs (AMD EPYC, Intel Xeon).", "HSE06 band edges of a bulk crystal in our DFT code, 2 runs (2 to 3 atoms): 8 to 9 s each on 16 vCPUs (AMD EPYC).", "r²SCAN+rVV10 relaxation of a slab in our DFT code (200 atoms): 596 s on 60 vCPUs (AMD EPYC).", "r²SCAN+rVV10 single point of a slab in our DFT code (200 atoms): 262 s on 60 vCPUs (AMD EPYC).", "r²SCAN+rVV10 relaxation of a slab in our DFT code, 2 runs (80 to 120 atoms): 28 to 177 s each on 16 vCPUs (AMD EPYC).", "r²SCAN+rVV10 single point of a slab in our DFT code, 2 runs (80 to 120 atoms): 38 to 155 s each on 16 vCPUs (AMD EPYC)."]}